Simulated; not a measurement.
{"series": "Adsorption of the hydrides of C, N, O and F on InP(100)-(2×2), ending in P dimers with one H each", "what_changes": "the element", "about": "These values are gathered from the members' own records, and the series may have further members that aren't given here. A pair of members is compared in the methods that have both. The methods disagree on it if two put it in opposite orders, each by more than any stated margin, and it's otherwise too close to tell if one is within that margin. Signs are counted likewise. A percentage is null where the mean size is within the margin. Agreement between methods doesn't show that they're right.", "quantities": [{"quantity": "adsorption energy, in eV", "methods_and_checks": ["Plane-wave PAW DFT, with one adsorbate in a periodic slab's cell. A learned potential proposed the poses, r²SCAN+rVV10 relaxed the best, and the other functionals took its lowest structure, which they relaxed again on metals and left as it was elsewhere, so another form may be lower in them. Each value is for the lowest structure found in which the adsorbate stays whole, counted from the clean slab and the free adsorbate, and is negative for binding. A member that reacted in every start, or in effect in its lowest structure, is missing. Reactions weren't searched for and no barrier was calculated, so a member with no remark on a lower product may be only metastable too. Members can also differ in their cell, as each one's coverage shows, and unlike surfaces in their slab's thickness and in how fully they're ended."], "members": [{"member": "CH4", "note": "0.7 per nm²; no bond to the surface; its class is unchecked against measurements", "r²SCAN+rVV10": -0.21, "rev-vdW-DF2": -0.17, "RPBE-D3": -0.2, "HSE06-D3": -0.24, "ωB97M-V": -0.25}, {"member": "NH3", "note": "0.7 per nm²; N partly bonded to the surface's In at 2.60 Å; its class is unchecked against measurements", "r²SCAN+rVV10": -0.51, "rev-vdW-DF2": -0.41, "RPBE-D3": -0.4, "HSE06-D3": -0.48, "ωB97M-V": -0.49}, {"member": "H2O", "note": "0.7 per nm²; no bond to the surface; its class is unchecked against measurements", "r²SCAN+rVV10": -0.43, "rev-vdW-DF2": -0.36, "RPBE-D3": -0.35, "HSE06-D3": -0.39, "ωB97M-V": -0.43}, {"member": "HF", "note": "0.7 per nm²; no bond to the surface; its class is unchecked against measurements", "r²SCAN+rVV10": -0.38, "rev-vdW-DF2": -0.32, "RPBE-D3": -0.3, "HSE06-D3": -0.34, "ωB97M-V": -0.34}], "agreement": {"margin": 0.05, "all methods": {"on_each_member's_sign": {"agree": 4, "disagree": 0}, "on_each_pair's_order": {"agree": 4, "disagree": 0, "too_close_to_tell": 2}}, "rev-vdW-DF2 against r²SCAN+rVV10": {"on_each_member's_sign": {"agree": 4, "disagree": 0}, "on_each_pair's_order": {"agree": 4, "disagree": 0, "too_close_to_tell": 2}, "mean_difference": 0.0675, "mean_absolute_difference_as_percent_of_the_mean_size": 17.6, "mean_absolute_difference_in_changes_between_members_as_percent_of_their_mean_size": 20.0}, "RPBE-D3 against r²SCAN+rVV10": {"on_each_member's_sign": {"agree": 4, "disagree": 0}, "on_each_pair's_order": {"agree": 4, "disagree": 0, "too_close_to_tell": 2}, "mean_difference": 0.07, "mean_absolute_difference_as_percent_of_the_mean_size": 18.3, "mean_absolute_difference_in_changes_between_members_as_percent_of_their_mean_size": 31.6}, "HSE06-D3 against r²SCAN+rVV10": {"on_each_member's_sign": {"agree": 4, "disagree": 0}, "on_each_pair's_order": {"agree": 5, "disagree": 0, "too_close_to_tell": 1}, "mean_difference": 0.02, "mean_absolute_difference_as_percent_of_the_mean_size": 9.2, "mean_absolute_difference_in_changes_between_members_as_percent_of_their_mean_size": 23.2}, "ωB97M-V against r²SCAN+rVV10": {"on_each_member's_sign": {"agree": 4, "disagree": 0}, "on_each_pair's_order": {"agree": 5, "disagree": 0, "too_close_to_tell": 1}, "mean_difference": 0.005, "mean_absolute_difference_as_percent_of_the_mean_size": 6.5, "mean_absolute_difference_in_changes_between_members_as_percent_of_their_mean_size": 27.4}}}]}